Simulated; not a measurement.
{"formula": "LaPt3S4", "space_group": "Pm-3n", "property": "Bader charges", "method": {"name": "r²SCAN, with Bader's analysis of the density", "program": "our DFT code", "known_error": "In our tests on over 100 crystals, our DFT code's and VASP's mean charges of an element differed by 0.01 e in the median, and by about 0.3 e at most, in perchlorates, where our DFT code's match a calculation with all the electrons."}, "notes": ["A Bader charge is not an oxidation state: in a salt it's usually smaller, and in an alloy it also counts how the atoms share the space.", "Our own script averages the atoms' charges, and gives any maximum of the density on a bond between two like atoms of a non-metal or metalloid to those atoms.", "Electrons between the atoms, as in an electride, count as an atom's unless the density has a maximum there.", "The values leave out spin–orbit coupling."], "structure": {"cell": {"a": 6.733}, "sites": [["La", "2a", 0, 0, 0], ["Pt", "6c", 0.25, 0, 0.5], ["S", "8e", 0.25, 0.25, 0.25]], "relaxed_in": "r²SCAN", "starting_structure": "a guess, made by putting other elements into another crystal's structure, and relaxing or resizing it with learned potentials"}, "values": {"mean_charges_e": {"La": 1.91, "Pt": 0.18, "S": -0.61}, "mean_basin_volumes_Å3": {"La": 18.8, "Pt": 20.4, "S": 18.1}}, "ground_state": {"method": "r²SCAN", "program": "our DFT code", "energy_above_hull_meV_per_atom": 49, "magnetic_order": "none"}, "run_times": {"this_property": ["Our DFT code, r²SCAN single point with Bader charges (16 atoms, 500 k-points): 26 s on 4 vCPUs (AMD EPYC)."]}}